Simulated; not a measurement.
{"reaction": "MoCl4 + H2O2 → Mo(OOH)Cl3 + HCl", "what": "Protolysis in the gas: the OOH of H2O2 takes the place of Cl on Mo, and that leaves with its H.", "about": "One reaction of two uncharged molecules in the gas. The first is a precursor for atomic layer or chemical vapour deposition, a fragment of one or the product of its earlier exchanges, and the other a co-reactant, etchant, by-product or radical that it may meet. Such reactions run where doses overlap, and are only analogues of those on a surface. The reaction was listed by rule, so the same pair may react faster in another way, and its molecules may never have been made. Each is taken as a monomer, though some, such as BH3 and many of Al's, dimerise. Formulas show which atoms are joined, and no multiple bonds.", "method": {"program": "PySCF 2.15.1, in Gaussian basis sets with density fitting. Elements beyond Kr have scalar-relativistic core potentials, and lighter ones no relativity.", "search": "The learned potential OrbMol-v2 searched each molecule's shapes, conformers and spins. It sought the path from random guesses with the bonds half made, and by drawing the free molecules together, and followed each saddle down on both sides. Isomers of one complex are taken to interconvert freely.", "structures": "The lowest few forms of each molecule and the lowest path's saddles were relaxed in ωB97X-D3(BJ), in def2-TZVP with def2-SVP on C and H. So were that path's intermediates, and the reactants' complex and the deepest one where the potential binds them by over 34 kJ/mol, in one whole spin. That functional also gave the harmonic vibrations (by finite differences), the dipoles, the Mayer bond orders and the Hirshfeld charges, whose free atoms are spherical, spin-restricted Hartree–Fock ones.", "energies": "Single points on those structures in def2-TZVPD, with no counterpoise correction. ωB97M-V is the main method, and each molecule has the spin that is lowest in it. Open shells are unrestricted, and so is a singlet saddle, pair's complex or molecule with a partly filled d shell, where ωB97X-D3(BJ) finds that lower. Those states were tested for stability only in that functional, from which the others start. The d⁰ molecules of Cr, Ru and Os were tested too, unless a doubt says otherwise, but are taken as open shells only where all four functionals prefer that by 8 kJ/mol or more, since exact exchange favours it. Other singlet molecules are restricted and untested. r²SCAN has no exact exchange, and usually puts barriers too low. Spin–orbit coupling is left out, but for the levels of free O, OH and halogen atoms, which are from separate first-order PBE0 runs in our DFT code.", "CCSD(T)": "On restricted Hartree–Fock orbitals with a frozen core, in def2-TZVPP, plus MP2's change on going to def2-QZVPP. It isn't extrapolated to a complete basis. Transition metals' outer s and p shells, and the d shells of Ga to Br and In to I, are correlated in these valence bases with no counterpoise correction, which overbinds their saddles and complexes (by up to 26 kJ/mol, or 39%, in a few tests in MP2).", "thermal_terms": "Ideal gases at 1 bar, of rigid rotors with unscaled harmonic vibrations, each in one conformer. The entropy of modes under about 100 cm⁻¹ is damped by Grimme's formula. All the methods share these terms.", "rates": "Transition-state theory from the free reactants over each saddle, with Eckart's tunnelling. That is in series with their meeting, as hard spheres 5 Å across, and with the products' parting, by detailed balance with such a meeting (or for a single product, with its falling apart at kT/h). They're forward rates, in the limit of high pressure, with any complex in a steady state. An error of 10 kJ/mol changes one eightfold at 300 °C. The shared entropies' error can be tenfold too, and isn't in the spread."}, "known_errors": ["Against measurements on small molecules, ωB97M-V missed three of our five marks. Its reaction enthalpies are off by 7 kJ/mol on average (8%) in 27 cases with no transition metal, which passed, and by 20 (24%) in 14 with one, which missed. Its 16 rates of abstraction are off threefold on average, which passed. Its 12 other rates are off twentyfold, and their changes between like cases by 106%, which missed. The worst are its only two of transition metals: Ti(NMe2)4 with NH3 is ten million times too slow, for no known reason, and Fe(CO)4 with H2, which changes spin, 20,000 times too fast. Its 20 activation energies are off by 7 kJ/mol (42%), which missed. In that order CCSD(T), which lacks that Ti case, is off by 6%, 16%, elevenfold, eightfold and 21%. Four more cases have no calculated rate. Nearly all the rates are of silanes and germanes, and none is of Mo, W, Ru, Rh or Ir, nor of an exchange between centres, a silylation, an addition to an oxo or a transfer of O.", "In 47 random cases with a rate, most of them small, a separate search from other random starts gave one over ten times higher in 1 (2%), by 300,000 times, and over ten times lower in 2.", "DFT refines only the potential's lowest saddle for a stage, unless that fails. "], "molecules": {"MoCl4": {"spin": "triplet", "other_spins_over_it_kJ_mol": {"singlet, as one determinant that mixes spins (⟨S²⟩ is 1.00 in ωB97M-V), so the pure spin's gap can be twice this": {"ωB97M-V": 33.9, "PW6B95-D3(BJ)": 32.3, "PBE0-D3(BJ)": 35.2, "r²SCAN-D4": 42.2}}, "reacting_bonds": ["Mo–Cl 2.22 Å, order 1.12"], "charges_e": ["Mo +0.61"], "dipole_D": 0.01, "symmetry_number": 12}, "H2O2": {"spin": "singlet", "reacting_bonds": ["H–O 0.97 Å, order 0.98"], "dipole_D": 1.85, "symmetry_number": 2}, "Mo(OOH)Cl3": {"spin": "triplet", "other_spins_over_it_kJ_mol": {"singlet, as one determinant that mixes spins (⟨S²⟩ is 0.99 in ωB97M-V), so the pure spin's gap can be twice this": {"ωB97M-V": 33.6, "PW6B95-D3(BJ)": 31.1, "PBE0-D3(BJ)": 34.0, "r²SCAN-D4": 39.0}}, "reacting_bonds": ["Mo–O 1.88 Å, order 0.93; summed over that group's 2 donor atoms, 1.21"], "charges_e": ["Mo +0.64"], "dipole_D": 3.09, "symmetry_number": 1}, "HCl": {"spin": "singlet", "reacting_bonds": ["H–Cl 1.28 Å, order 0.99"], "dipole_D": 1.26, "symmetry_number": 1}}, "reaction_enthalpy_at_298_K_kJ_mol": {"ωB97M-V": -7.0, "PW6B95-D3(BJ)": 0.5, "PBE0-D3(BJ)": 1.6, "r²SCAN-D4": -12.0, "CCSD(T)": -8.9, "range": "13.6 kJ/mol, of values near zero", "signs": "too near zero to tell"}, "of_which_zero_point_kJ_mol": -8.4, "reaction_entropy_at_298_K_J_mol_K": -6.3, "ωB97M-V_reaction_free_energy_at_1_bar_kJ_mol": {"100 °C": -4.9, "200 °C": -4.8, "300 °C": -4.9, "400 °C": -5.1}, "paths": [{"whole_spin": "triplet", "tries": 248, "path": "The lowest found. A lower one may exist.", "stages": [{"saddle_between": "the reactants' complex and the products' complex, by descents in DFT", "imaginary_mode_cm-1": "776i", "enthalpy_over_the_free_reactants_at_298_K_kJ_mol": {"ωB97M-V": 0.9, "PW6B95-D3(BJ)": 8.0, "PBE0-D3(BJ)": 1.9, "r²SCAN-D4": -13.9, "CCSD(T)": -1.8, "range": "21.9 kJ/mol, of values near zero", "signs": "differ"}, "of_which_zero_point_kJ_mol": -6.0, "entropy_at_298_K_J_mol_K": -165.3, "parting": ["Mo–Cl 2.56 Å, order 0.57", "H–O 1.30 Å, order 0.35"], "forming": ["Mo–O 2.06 Å, order 0.55; summed over that group's 2 donor atoms, 0.85", "H–Cl 1.49 Å, order 0.58"], "charge_on_the_first_reactants_atoms_e": -0.12, "spin_on_them": 1.96, "structure_Å": "Mo 0.00 0.00 0.00; Cl -0.34 1.76 -1.31; Cl 0.51 1.46 2.04; Cl 2.13 -0.65 -0.13; Cl -0.99 -1.54 -1.38; O -0.51 -1.46 1.63; H -1.03 -2.16 1.18; O -1.37 -0.32 1.50; H -0.67 0.56 2.14"}], "lowest_complexes_found": [{"what": "the reactants' complex", "enthalpy_over_the_free_reactants_at_298_K_kJ_mol": {"ωB97M-V": -61.1, "PW6B95-D3(BJ)": -54.0, "PBE0-D3(BJ)": -55.8, "r²SCAN-D4": -59.8, "range": "7.1 kJ/mol, 12% of their mean size", "signs": "agree"}, "entropy_at_298_K_J_mol_K": -149.0, "parting": ["Mo–Cl 2.26 Å, order 1.00", "H–O 0.98 Å, order 0.94"], "forming": ["Mo–O 2.30 Å, order 0.28; summed over that group's 2 donor atoms, 0.31", "H–Cl 2.30 Å, order 0.07"], "charge_on_the_first_reactants_atoms_e": -0.12, "spin_on_them": 1.97}]}], "rates": {"°C": [100, 200, 300, 400], "log10_rate_constant_cm3_per_molecule_and_s": {"ωB97M-V": [-15.0, -14.8, -14.6, -14.4], "PW6B95-D3(BJ)": [-15.9, -15.5, -15.2, -14.9], "PBE0-D3(BJ)": [-15.1, -14.8, -14.6, -14.5], "r²SCAN-D4": [-13.1, -13.2, -13.3, -13.3], "CCSD(T)": [-14.6, -14.5, -14.3, -14.2], "range": [2.8, 2.3, 1.9, 1.6]}, "ωB97M-V_log10_chance_per_collision": [-5.6, -5.4, -5.3, -5.1], "ωB97M-V_limited_at_300_°C_by": "a saddle", "ωB97M-V_tunnelling_factor_at_the_highest_saddle": [1.5, 1.3, 1.2, 1.2]}, "run_times": ["search over shapes, conformers and spins, with the learned potential OrbMol-v2, 4 runs (2 to 7 atoms): 10 to 53 s each on 4 vCPUs (AMD EPYC).", "ωB97X-D3(BJ) relaxations and vibrations, and single points in four functionals, in PySCF, 2 runs (5 to 7 atoms): 1,090 to 2,088 s each on 16 vCPUs (AMD EPYC).", "ωB97X-D3(BJ) relaxations and vibrations, and single points in four functionals, in PySCF, 2 runs (2 to 4 atoms): 8 to 23 s each on 4 vCPUs (AMD EPYC).", "search for a reaction's path, with the learned potential OrbMol-v2, 2 runs (9 atoms): 215 to 518 s each on 16 vCPUs (AMD EPYC).", "ωB97X-D3(BJ) saddle search and vibrations, and single points in four functionals, in PySCF (9 atoms): 3,696 s on 8 vCPUs (AMD EPYC).", "ωB97X-D3(BJ) relaxation of a complex, its vibrations, and single points in four functionals, in PySCF (9 atoms): 1,170 s on 8 vCPUs (AMD EPYC).", "CCSD(T) in a triple-zeta basis, and MP2 in that and a quadruple-zeta one, in PySCF (9 atoms): 7,106 s on 32 vCPUs (Intel Xeon).", "CCSD(T) in a triple-zeta basis, and MP2 in that and a quadruple-zeta one, in PySCF, 2 runs (5 to 7 atoms): 1,144 to 2,502 s each on 16 vCPUs (AMD EPYC, Intel Xeon).", "CCSD(T) in a triple-zeta basis, and MP2 in that and a quadruple-zeta one, in PySCF, 2 runs (2 to 4 atoms): 4 to 10 s each on 4 vCPUs (AMD EPYC)."]}